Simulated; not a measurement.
{"series": "Ideal strengths of spinel MgAl2O4", "what_changes": "the load", "about": "These values are gathered from the members' own records, and the series may have further members that aren't given here. A pair of members is compared in the methods that have both. The methods disagree on it if two put it in opposite orders, each by more than any stated margin, and it's otherwise too close to tell if one is within that margin. Signs are counted likewise. A percentage is null where the mean size is within the margin. Agreement between methods doesn't show that they're right.", "quantities": [{"quantity": "the peak stress, in GPa", "methods_and_checks": [{"for": ["tension along [1 0 0]", "tension along [1 1 0]", "tension along [1 1 1]"], "about": "The ideal strength is the first peak of the true stress against the engineering strain, along a path that keeps the cell's periodicity and the symmetry that the load leaves. It is an upper bound for a crystal with no defects, and real ones usually fail far below it. Each functional followed its own path in VASP 6.6.1 (a patched build), but any value of HSE06's is an estimate from a single point. On the cases calculated so far, the main method missed its check against published measurements, most of them taken from abstracts or at second hand: the limit in tension should be at least the strength of the best whiskers, nanowires and sheets, and was 2.4 times that at the median of 31 axes. But it was over 10% below in 5, mostly fcc metals along [1 1 0], whose measurements are themselves doubtful. Over all, the order was right in 84% of the pairs whose measurements differ by over 30%."}, {"for": ["shear on (1 1 1) along [-1 -1 2]", "shear on (1 1 1) along [1 -1 0]", "shear on (1 1 1) along [1 1 -2]"], "about": "The ideal strength is the first peak of the true stress against the engineering strain, along a path that keeps the cell's periodicity and the symmetry that the load leaves. It is an upper bound for a crystal with no defects, and real ones usually fail far below it. Each functional followed its own path in VASP 6.6.1 (a patched build), but any value of HSE06's is an estimate from a single point. On the cases calculated so far, the main method missed its check against published measurements, most of them taken from abstracts or at second hand: a crystal's lowest limit in shear differed from the stress at an indenter's first pop-in by 38% (1.9 GPa) at the median of 22 crystals, and was the higher in 12, and the order was right in 83% of the pairs whose measurements differ by over 30%."}], "members": [{"member": "tension along [1 0 0]", "note": "In r²SCAN the path becomes unstable at about 15.1% strain and 23.5 GPa, which is 90% of its highest stress, by a soft phonon at q = (1, 0, 0). Beyond that the crystal would leave this path. It may fail there, or turn into a less symmetric form that carries more, which wasn't followed.", "r2SCAN": 26.1, "PBEsol": 24.9, "RPBE": 19.4, "HSE06": 25.1}, {"member": "tension along [1 1 0]", "note": "In r²SCAN the path becomes unstable at about 15.6% strain and 24.9 GPa, which is 76% of its highest stress, by a soft phonon at Γ. Beyond that the crystal would leave this path. It may fail there, or turn into a less symmetric form that carries more, which wasn't followed.", "r2SCAN": 32.7, "PBEsol": 30.5, "RPBE": 26.2, "HSE06": 32.1}, {"member": "tension along [1 1 1]", "r2SCAN": 46.2, "PBEsol": 43.2, "RPBE": 37.3, "HSE06": 45.3}, {"member": "shear on (1 1 1) along [-1 -1 2]", "note": "In r²SCAN the path becomes unstable at about 22.5% strain and 18.9 GPa, which is 91% of its highest stress, by a long elastic wave that runs along about (-0.4, 0, 0.9) in x, y and z and moves the atoms along (0, 1, 0), or else by a phonon at Γ, which is imaginary in the same test. Beyond that the crystal would leave this path. It may fail there, or turn into a less symmetric form that carries more, which wasn't followed.", "r2SCAN": 20.8, "PBEsol": 19.4, "RPBE": 17.1, "HSE06": 20.5}, {"member": "shear on (1 1 1) along [1 -1 0]", "note": "In r²SCAN the path becomes unstable at about 27.8% strain and 13.9 GPa, which is 74% of its highest stress, by a soft phonon at Γ. Beyond that the crystal would leave this path. It may fail there, or turn into a less symmetric form that carries more, which wasn't followed.", "r2SCAN": 18.8, "PBEsol": 17.7, "RPBE": 14.7, "HSE06": 18.3}, {"member": "shear on (1 1 1) along [1 1 -2]", "note": "In r²SCAN the path becomes unstable at about 33.2% strain and 14.6 GPa, which is 59% of its highest stress, by a soft phonon at Γ. Beyond that the crystal would leave this path. It may fail there, or turn into a less symmetric form that carries more, which wasn't followed.", "r2SCAN": 25.0, "PBEsol": 23.0, "RPBE": 20.2, "HSE06": 24.6}], "agreement": {"margin": 0.2, "all methods": {"on_each_member's_sign": {"agree": 6, "disagree": 0}, "on_each_pair's_order": {"agree": 14, "disagree": 1}}, "PBEsol against r2SCAN": {"on_each_member's_sign": {"agree": 6, "disagree": 0}, "on_each_pair's_order": {"agree": 15, "disagree": 0}, "mean_difference": -1.82, "mean_absolute_difference_as_percent_of_the_mean_size": 6.4, "mean_absolute_difference_in_changes_between_members_as_percent_of_their_mean_size": 7.5}, "RPBE against r2SCAN": {"on_each_member's_sign": {"agree": 6, "disagree": 0}, "on_each_pair's_order": {"agree": 14, "disagree": 1}, "mean_difference": -5.78, "mean_absolute_difference_as_percent_of_the_mean_size": 20.5, "mean_absolute_difference_in_changes_between_members_as_percent_of_their_mean_size": 20.4}, "HSE06 against r2SCAN": {"on_each_member's_sign": {"agree": 6, "disagree": 0}, "on_each_pair's_order": {"agree": 15, "disagree": 0}, "mean_difference": -0.617, "mean_absolute_difference_as_percent_of_the_mean_size": 2.2, "mean_absolute_difference_in_changes_between_members_as_percent_of_their_mean_size": 2.9}}}, {"quantity": "the strain at the peak, in per cent", "methods_and_checks": [{"for": ["tension along [1 0 0]", "tension along [1 1 0]", "tension along [1 1 1]"], "about": "The ideal strength is the first peak of the true stress against the engineering strain, along a path that keeps the cell's periodicity and the symmetry that the load leaves. It is an upper bound for a crystal with no defects, and real ones usually fail far below it. Each functional followed its own path in VASP 6.6.1 (a patched build), but any value of HSE06's is an estimate from a single point. On the cases calculated so far, the main method missed its check against published measurements, most of them taken from abstracts or at second hand: the limit in tension should be at least the strength of the best whiskers, nanowires and sheets, and was 2.4 times that at the median of 31 axes. But it was over 10% below in 5, mostly fcc metals along [1 1 0], whose measurements are themselves doubtful. Over all, the order was right in 84% of the pairs whose measurements differ by over 30%."}, {"for": ["shear on (1 1 1) along [-1 -1 2]", "shear on (1 1 1) along [1 -1 0]", "shear on (1 1 1) along [1 1 -2]"], "about": "The ideal strength is the first peak of the true stress against the engineering strain, along a path that keeps the cell's periodicity and the symmetry that the load leaves. It is an upper bound for a crystal with no defects, and real ones usually fail far below it. Each functional followed its own path in VASP 6.6.1 (a patched build), but any value of HSE06's is an estimate from a single point. On the cases calculated so far, the main method missed its check against published measurements, most of them taken from abstracts or at second hand: a crystal's lowest limit in shear differed from the stress at an indenter's first pop-in by 38% (1.9 GPa) at the median of 22 crystals, and was the higher in 12, and the order was right in 83% of the pairs whose measurements differ by over 30%."}], "members": [{"member": "tension along [1 0 0]", "note": "In r²SCAN the path becomes unstable at about 15.1% strain and 23.5 GPa, which is 90% of its highest stress, by a soft phonon at q = (1, 0, 0). Beyond that the crystal would leave this path. It may fail there, or turn into a less symmetric form that carries more, which wasn't followed.", "r2SCAN": 22.5, "PBEsol": 22.5, "RPBE": 20.0}, {"member": "tension along [1 1 0]", "note": "In r²SCAN the path becomes unstable at about 15.6% strain and 24.9 GPa, which is 76% of its highest stress, by a soft phonon at Γ. Beyond that the crystal would leave this path. It may fail there, or turn into a less symmetric form that carries more, which wasn't followed.", "r2SCAN": 32.5, "PBEsol": 32.5, "RPBE": 32.5}, {"member": "tension along [1 1 1]", "r2SCAN": 17.5, "PBEsol": 17.5, "RPBE": 17.5}, {"member": "shear on (1 1 1) along [-1 -1 2]", "note": "In r²SCAN the path becomes unstable at about 22.5% strain and 18.9 GPa, which is 91% of its highest stress, by a long elastic wave that runs along about (-0.4, 0, 0.9) in x, y and z and moves the atoms along (0, 1, 0), or else by a phonon at Γ, which is imaginary in the same test. Beyond that the crystal would leave this path. It may fail there, or turn into a less symmetric form that carries more, which wasn't followed.", "r2SCAN": 28.0, "PBEsol": 29.4, "RPBE": 31.5}, {"member": "shear on (1 1 1) along [1 -1 0]", "note": "In r²SCAN the path becomes unstable at about 27.8% strain and 13.9 GPa, which is 74% of its highest stress, by a soft phonon at Γ. Beyond that the crystal would leave this path. It may fail there, or turn into a less symmetric form that carries more, which wasn't followed.", "r2SCAN": 42.0, "PBEsol": 42.0, "RPBE": 40.3}, {"member": "shear on (1 1 1) along [1 1 -2]", "note": "In r²SCAN the path becomes unstable at about 33.2% strain and 14.6 GPa, which is 59% of its highest stress, by a soft phonon at Γ. Beyond that the crystal would leave this path. It may fail there, or turn into a less symmetric form that carries more, which wasn't followed.", "r2SCAN": 49.0, "PBEsol": 49.0, "RPBE": 49.0}], "agreement": {"margin": 2.0, "all methods": {"on_each_member's_sign": {"agree": 6, "disagree": 0}, "on_each_pair's_order": {"agree": 14, "disagree": 0, "too_close_to_tell": 1}}, "PBEsol against r2SCAN": {"on_each_member's_sign": {"agree": 6, "disagree": 0}, "on_each_pair's_order": {"agree": 15, "disagree": 0}, "mean_difference": 0.233, "mean_absolute_difference_as_percent_of_the_mean_size": 0.7, "mean_absolute_difference_in_changes_between_members_as_percent_of_their_mean_size": 3.2}, "RPBE against r2SCAN": {"on_each_member's_sign": {"agree": 6, "disagree": 0}, "on_each_pair's_order": {"agree": 14, "disagree": 0, "too_close_to_tell": 1}, "mean_difference": -0.117, "mean_absolute_difference_as_percent_of_the_mean_size": 4.0, "mean_absolute_difference_in_changes_between_members_as_percent_of_their_mean_size": 15.9}}}]}